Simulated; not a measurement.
{"subject": "Segregation of Mg to the (11-22)[1-100] symmetric tilt boundary of Ru (hcp)", "series": ["Guests at the (11-22)[1-100] symmetric tilt boundary of Ru (hcp), in which the guest changes", "Mg at the grain boundaries of Ru (hcp), in which the boundary changes", "Mg at the (11-22)[1-100] symmetric tilt boundary of hcp metals, in which the host changes"], "method": "Plane-wave PAW r²SCAN, at a cutoff of 450 eV, with no spin–orbit coupling, zero-point energy or entropy. The periodic cell has 176 sites and one guest for every 0.95 nm² of the boundary, 10.1 Å from its images. Its size is fixed, and its second boundary, whose atoms are held, is 12.7 Å away. The learned potential PET-MAD proposed forms at the boundary from 19 starts. r²SCAN relaxed 4 of those forms, mostly the likeliest to be lowest. The perfect crystal, in a cell of 96 sites, was searched likewise. The starts had the guest both on sites and in holes, and an atom that it replaces goes to the perfect crystal. A guest beside a vacancy wasn't tried, and a large one may lie lower there. Relaxations ran to 0.015 eV/Å, looser than the program's default, on 4 k-points with a Gaussian smearing of 0.25 eV. Each energy is a single point on 25 k-points, at a smearing of 0.15 eV, with a search for lower electronic states, extrapolated to no smearing. In those the program solves a few k-points and interpolates to the rest, which isn't its default, and the search's trials take a coarser mesh. The other cells' meshes are about as dense. The other methods are such single points on r²SCAN's lowest structures, scaled to their own volume of Ru: PBEsol (360 eV, lengths × 0.9954) and RPBE (360 eV, lengths × 1.0116). Neighbours are an element's atoms up to 1.25 times as far as its nearest. A segregation energy is a form's energy less that of the guest's lowest form in the perfect crystal, so a negative one means that the boundary binds it. Whether the guest would dissolve or precipitate isn't tested.", "known_errors": "In our tests on 14 cases in metals, twice the area moved the lowest segregation energy by 0.04 eV on average (6% of the mean size, and at most 0.20 eV), and the change in the work of separation by 0.05 eV on average (5% of the mean size, and at most 0.39 eV). Harder searches on other potentials found a form over 0.05 eV lower, in the bulk or at the boundary, in none of 40 random cases, and on the faces in 1 of 40.", "lab_check": "This sort missed its lab check, of segregation energies in metals. Differences between guests' enthalpies in one metal were off by 0.43 eV, or 139% of their measured size. The median of three of our higher-energy boundaries stood for a polycrystal. Ours is the lowest site's energy at 0 K, while a measurement is made hot, and averages over many sites.", "clean_boundary": {"method": "r²SCAN", "crystal": "hcp", "disorientation_deg": 64.8, "energy_J_m2": 0.768, "excess_volume_A": 0.13, "work_of_separation_J_m2": 6.07, "roomiest_hole_radius_A": 2.03, "roomiest_hole_radius_in_the_bulk_A": 1.89, "repeat_in_coincidence_cells": 1, "found_by": "A search of 2,347 trials on interatomic potentials, ranked by the learned PET-MAD, varied the grains' slide, the boundary's number of atoms and its repeat, at the crystal's composition. r²SCAN relaxed the lowest candidates, and this is the lowest of those that ended soundly, or the simplest that ties with it."}, "in_the_perfect_crystal": [{"form": "in place of Ru", "r²SCAN": {"site_without_the_guest": {"neighbours": "12 Ru at a mean 2.67 Å", "Voronoi_volume_A3": 13.5}, "guest_to_neighbours_A": {"Ru": [2.69, 2.69, 2.69, 2.69, 2.69, 2.69, 2.74, 2.74, 2.74, 2.74, 2.74, 2.74]}, "guest_Voronoi_volume_A3": 14.1, "largest_move_of_the_host_A": 0.05, "guest_Bader_charge_e": 1.6}}], "at_the_boundary": [{"form": "in place of Ru, on the plane (the roomiest site)", "such_places_per_nm2": 8.46, "r²SCAN": {"site_without_the_guest": {"neighbours": "12 Ru at a mean 2.71 Å", "Voronoi_volume_A3": 14.2}, "guest_to_neighbours_A": {"Ru": [2.66, 2.74, 2.74, 2.74, 2.74, 2.76, 2.76, 2.76, 2.76, 2.77, 2.79, 2.8]}, "guest_Voronoi_volume_A3": 14.9, "largest_move_of_the_host_A": 0.08, "guest_Bader_charge_e": 1.59}}, {"form": "in place of Ru, 1.2 Å from the plane", "such_places_per_nm2": 16.92, "r²SCAN": {"site_without_the_guest": {"neighbours": "11 Ru at a mean 2.66 Å", "Voronoi_volume_A3": 13.8}, "guest_to_neighbours_A": {"Ru": [2.55, 2.66, 2.67, 2.69, 2.69, 2.72, 2.72, 2.73, 2.73, 2.74, 2.8]}, "guest_Voronoi_volume_A3": 14.6, "largest_move_of_the_host_A": 0.07, "guest_Bader_charge_e": 1.59}}, {"form": "in place of Ru, 2.3 Å from the plane", "such_places_per_nm2": 16.92, "r²SCAN": {"site_without_the_guest": {"neighbours": "12 Ru at a mean 2.68 Å", "Voronoi_volume_A3": 13.6}, "guest_to_neighbours_A": {"Ru": [2.68, 2.69, 2.69, 2.7, 2.7, 2.72, 2.73, 2.73, 2.74, 2.76, 2.77, 2.77]}, "guest_Voronoi_volume_A3": 14.3, "largest_move_of_the_host_A": 0.08, "guest_Bader_charge_e": 1.59}}, {"form": "in place of Ru, 3.5 Å from the plane (the tightest site)", "such_places_per_nm2": 16.92, "r²SCAN": {"site_without_the_guest": {"neighbours": "12 Ru at a mean 2.67 Å", "Voronoi_volume_A3": 13.4}, "guest_to_neighbours_A": {"Ru": [2.67, 2.67, 2.68, 2.69, 2.7, 2.7, 2.7, 2.71, 2.71, 2.74, 2.76, 2.77]}, "guest_Voronoi_volume_A3": 14.0, "largest_move_of_the_host_A": 0.07, "guest_Bader_charge_e": 1.59}}], "cohesion": {"method": "The cell is parted at the weakest cut that was found for the clean boundary (others may be as weak) by 13 Å of vacuum, with a dipole correction, and relaxed. The change in the work of separation is the guest's energy on the faces less that in its lowest form at the boundary (Rice and Wang's measure), so a positive one strengthens it and a negative one embrittles it. This is ideal brittle parting, with no plasticity, and it matters only as far as the guest gathers there. r²SCAN relaxed 3 of the potential's forms on the faces.", "lab_check": "This sort passed its lab check, of the sign of a guest's effect on cohesion in metals. Most of those measurements are loose, and the size of the change is unchecked.", "doubts": ["Some of these results are doubtful; see the notes after them."], "with_the_guest_in_its_lowest_form_on_or_just_under_either_face": {"form": "added, 1.4 Å beyond the outermost plane of a face", "r²SCAN": {"guest_to_neighbours_A": {"Ru": [2.71, 2.74, 2.76, 2.81, 2.83]}, "largest_move_of_the_host_A": 0.04, "guest_Bader_charge_e": 1.35, "change_in_work_function_eV": -0.43, "segregation_energy_eV": -2.12}, "change_in_work_of_separation_eV_per_guest": {"r²SCAN": -1.65, "PBEsol": -1.86, "RPBE": -1.44}, "at_this_coverage": {"r²SCAN": {"J_m2": -0.28, "percent_of_the_clean_work": -4.6}}, "agreement": "The methods agree on the sign. In r²SCAN, PBEsol and RPBE it lowers the work of separation of the boundary. They span 0.42 eV, or 23% of the largest."}, "with_the_guest_left_where_that_cut_finds_it": {"form": "in place of Ru, 0.4 Å beyond the outermost plane of a face", "r²SCAN": {"site_without_the_guest": {"neighbours": "7 Ru at a mean 2.61 Å"}, "guest_off_that_site_A": 0.41, "guest_to_neighbours_A": {"Ru": [2.74, 2.78, 2.78, 2.81, 2.88, 2.9, 2.92]}, "largest_move_of_the_host_A": 0.14, "guest_Bader_charge_e": 1.44, "change_in_work_function_eV": -0.2, "segregation_energy_eV": -1.95}, "change_in_work_of_separation_eV_per_guest": {"r²SCAN": -1.48, "PBEsol": -1.65, "RPBE": -1.3}, "at_this_coverage": {"r²SCAN": {"J_m2": -0.25, "percent_of_the_clean_work": -4.1}}, "agreement": "The methods agree on the sign. In r²SCAN, PBEsol and RPBE it lowers the work of this parting, which isn't the easiest. They span 0.35 eV, or 21% of the largest."}, "notes_on_the_results": {"doubts": ["In r²SCAN, on the faces, the cell without the guest is magnetic, which may be an artefact."]}}, "structure": {"about": "The lowest form at the boundary, relaxed in r²SCAN, in Å, from the guest outwards. The boundary is normal to z.", "cell": [[9.367, 5.048, 0.0], [0.0, 10.095, 0.0], [0.0, 0.0, 25.381]], "atoms": "Mg 0.00 0.00 0.00; Ru -0.87 -2.52 0.00; Ru -0.02 -1.39 -2.36; Ru -0.02 -1.39 2.36; Ru 1.53 1.89 1.26; Ru 1.53 1.89 -1.26; Ru 2.36 -0.66 -1.26; Ru 2.36 -0.66 1.26; Ru -0.85 1.18 -2.35; Ru -0.85 1.18 2.35; Ru -0.83 2.64 0.00; Ru -2.41 -0.67 1.24; Ru -2.42 -0.67 -1.24; Ru 1.50 -3.17 1.25; Ru 1.50 -3.17 -1.25; Ru 1.52 0.44 3.49; Ru 1.52 0.44 -3.49; Ru -3.16 1.87 -1.25; Ru -3.16 1.87 1.25; Ru -0.02 3.66 2.31; Ru -0.02 3.66 -2.32; Ru 3.85 -2.45 0.00; Ru -0.83 -3.90 -2.33; Ru -0.83 -3.90 2.33; Ru 3.85 1.17 -2.33; Ru 3.85 1.17 2.33; Ru 3.86 2.61 0.00; Ru -3.18 -3.18 -1.25; Ru -3.18 -3.19 1.25; Ru 4.67 0.08 0.00; Ru 2.30 -2.08 -3.51; Ru 2.30 -2.08 3.51; Ru -0.82 -0.28 4.63; Ru -0.82 -0.28 -4.63; Ru -2.38 -2.08 -3.51; Ru -2.38 -2.08 3.51; Ru -3.17 0.44 -3.51; Ru -3.17 0.44 3.51; Ru -0.02 -4.98 0.00; Ru 2.32 4.40 -1.26; Ru 2.32 4.41 1.26; Ru 2.31 2.96 3.51; Ru 2.31 2.96 -3.51; Ru -0.04 2.24 -4.63; Ru -0.04 2.24 4.63; Ru -2.38 2.96 3.51; Ru -2.38 2.96 -3.51; Ru 4.66 -1.36 -2.32; Ru 4.66 -1.36 2.32; Ru -0.04 -2.80 4.61; Ru -0.04 -2.80 -4.62; Ru 3.86 -0.28 4.63; Ru 3.86 -0.28 -4.63; Ru 1.52 -1.02 -5.79; Ru 1.52 -1.01 5.79; Ru -2.37 -5.69 1.25; Ru -2.37 -5.70 -1.26; Ru 4.67 3.69 -2.33; Ru 4.67 3.69 2.33; Ru 2.30 1.50 -5.78; Ru 2.30 1.51 5.78; Ru -2.38 1.51 -5.79; Ru -2.38 1.51 5.79; Ru -3.16 -4.62 -3.51; Ru -3.16 -4.62 3.51; Ru -3.17 -1.02 -5.78; Ru -3.17 -1.02 5.79; Ru 1.51 5.48 3.51; Ru 1.52 5.48 -3.51; Ru 4.64 2.24 -4.63; Ru 4.64 2.24 4.63; Ru 4.65 5.13 0.00; Ru -0.04 0.79 6.91; Ru -0.04 0.79 -6.91; Ru -0.82 -5.33 4.63; Ru -0.82 -5.33 -4.63; Ru 2.30 -3.54 5.79; Ru 2.30 -3.54 -5.79; Ru -0.82 -1.73 6.91; Ru -0.82 -1.73 -6.91; Ru -2.38 -3.54 5.79; Ru -2.38 -3.54 -5.79; Ru 1.52 4.02 -5.78; Ru 1.52 4.03 5.78; Ru 3.85 6.21 -2.33; Ru 3.85 6.21 2.33; Ru 3.86 4.77 4.62; Ru 3.86 4.77 -4.63; Ru -0.82 3.32 6.91; Ru -0.82 3.32 -6.91; Ru 3.86 -1.73 6.91; Ru 3.86 -1.73 -6.91; Ru -0.04 -4.25 6.91; Ru -0.04 -4.25 -6.91; Ru 4.65 0.79 6.91; Ru 4.64 0.79 -6.91; Ru 2.30 0.06 -8.07; Ru 2.30 0.06 8.07; Ru -2.38 0.06 -8.07; Ru -2.38 0.05 8.07; Ru 1.52 -2.47 8.07; Ru 1.52 -2.47 -8.07; Ru 3.86 3.32 6.91; Ru 3.86 3.32 -6.91; Ru 1.52 2.58 8.07; Ru 1.52 2.58 -8.07; Ru -3.17 -6.06 5.79; Ru -3.17 -6.06 -5.79; Ru -3.16 -2.47 -8.07; Ru -3.16 -2.47 8.07; Ru -3.16 2.58 -8.07; Ru -3.16 2.58 8.07; Ru -0.04 -0.66 9.19; Ru -0.04 -0.66 -9.19; Ru -0.83 1.86 9.19; Ru -0.83 1.86 -9.19; Ru -0.83 -3.19 9.18; Ru -0.83 -3.19 -9.19; Ru -2.38 -4.99 8.07; Ru -2.38 -4.99 -8.07; Ru 4.65 7.29 -4.63; Ru 4.65 7.29 4.63; Ru 2.30 5.11 -8.07; Ru 2.30 5.10 8.07; Ru 3.86 1.86 9.18; Ru 3.86 1.86 -9.19; Ru 4.64 5.84 6.91; Ru 4.64 5.84 -6.91; Ru -0.04 4.38 9.19; Ru -0.04 4.38 -9.19; Ru 4.65 -0.66 9.19; Ru 4.64 -0.67 -9.19; Ru 1.50 1.14 10.37; Ru 1.50 1.14 -10.37; Ru 2.32 -1.38 10.37; Ru 2.32 -1.39 -10.37; Ru -2.37 -1.39 10.37; Ru -2.37 -1.39 -10.37; Ru -3.18 1.14 10.37; Ru -3.18 1.14 -10.37; Ru 1.50 -3.91 10.37; Ru 1.50 -3.91 -10.37; Ru 4.64 4.38 -9.19; Ru 4.65 4.38 9.19; Ru 2.32 3.66 10.37; Ru 2.32 3.66 -10.37; Ru -2.37 3.66 10.37; Ru -2.37 3.66 -10.37; Ru -0.84 0.43 11.44; Ru -0.84 0.43 -11.44; Ru -3.18 -3.91 10.37; Ru -3.18 -3.91 -10.37; Ru -0.03 -2.10 11.44; Ru -0.03 -2.10 -11.44; Ru -0.03 2.95 11.44; Ru -0.03 2.95 -11.44; Ru 3.85 0.43 11.44; Ru 3.85 0.43 -11.44; Ru 3.86 6.91 -9.19; Ru 3.86 6.91 9.19; Ru -0.84 -4.62 11.44; Ru -0.84 -4.62 -11.44; Ru 4.65 -2.10 11.44; Ru 4.65 -2.10 -11.44; Ru 4.65 2.95 11.44; Ru 4.65 2.95 -11.44; Ru 1.50 -0.31 12.69; Ru -3.18 -0.30 12.69; Ru 2.32 2.22 12.69; Ru -2.37 2.22 12.69; Ru 2.32 -2.83 12.69; Ru -2.37 -2.83 12.69; Ru 3.85 5.48 11.44; Ru 3.85 5.48 -11.44; Ru 1.50 4.74 12.69; Ru -3.18 -5.35 12.69"}, "run_times": ["relaxations with the learned potential PET-MAD, which propose the guest's sites, 3 runs (96 to 176 atoms): 133 to 184 s each on 16 vCPUs (AMD EPYC, Intel Xeon).", "r²SCAN relaxation, 5 runs (96 to 176 atoms): 79 to 492 s each on 8 vCPUs (AMD EPYC, Intel Xeon).", "r²SCAN single point, with a search for lower electronic states, in the DFT code, 2 runs (96 atoms): 659 to 940 s each on 8 vCPUs (AMD EPYC).", "PBEsol stresses of the perfect crystal, for its lattice, in the DFT code (2 atoms): 13 s on 16 vCPUs (AMD EPYC).", "PBEsol single point, with a search for lower electronic states, in the DFT code, 2 runs (96 atoms): 295 to 524 s each on 8 vCPUs (AMD EPYC).", "RPBE stresses of the perfect crystal, for its lattice, in the DFT code (2 atoms): 13 s on 16 vCPUs (AMD EPYC).", "RPBE single point, with a search for lower electronic states, in the DFT code, 2 runs (96 atoms): 255 to 460 s each on 8 vCPUs (AMD EPYC).", "r²SCAN relaxation, 5 runs (176 atoms): 216 to 431 s each on 16 vCPUs (AMD EPYC, AMD EPYC 9755, Intel Xeon).", "r²SCAN single point, with a search for lower electronic states, in the DFT code, 2 runs (176 atoms): 58 to 324 s each on one H200.", "r²SCAN single point, with a search for lower electronic states, in the DFT code, 4 runs (176 atoms): 1,397 to 2,472 s each on 16 vCPUs (AMD EPYC, AMD EPYC 9755, Intel Xeon).", "PBEsol single point, with a search for lower electronic states, in the DFT code, 3 runs (176 to 177 atoms): 31 to 55 s each on one H100.", "PBEsol single point, with a search for lower electronic states, in the DFT code, 2 runs (176 atoms): 25 to 26 s each on one H200.", "RPBE single point, with a search for lower electronic states, in the DFT code, 3 runs (176 to 177 atoms): 34 to 50 s each on one H100.", "RPBE single point, with a search for lower electronic states, in the DFT code, 2 runs (176 atoms): 29 to 32 s each on one H200.", "r²SCAN relaxation, in which at least one calculation stopped for want of memory: 288 s on 16 vCPUs (AMD EPYC).", "r²SCAN relaxation (176 atoms): 170 s on one H200.", "r²SCAN relaxation, 4 runs (176 to 177 atoms): 155 to 212 s each on one H100.", "r²SCAN single point, with a search for lower electronic states, in the DFT code, 2 runs (176 to 177 atoms): 116 to 126 s each on one H100."]}